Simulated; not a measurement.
{"formula": "Ba4Ta2WO12", "space_group": "R3m", "property": "infrared spectrum", "method": {"name": "r²SCAN, from the harmonic vibrations at Γ and the Born charges", "program": "dft", "known_error": "In our tests of r²SCAN on 200 measured infrared and Raman lines of 41 crystals, half of the frequencies were within 1.6% and nine in ten within 7%, soft ones worst, but no intensity was compared with a measurement."}, "notes": ["By symmetry, the optical modes are 14A1 + 18E, seen in both Raman and infrared spectra; and 4A2, seen in neither.", "Only a few kinds of bond are examined in naming a mode's motion, so it may also stretch others.", "The lines are at their harmonic, transverse frequencies. Stability away from Γ wasn't calculated. Intensities are areas, averaged over directions and for a mole of the formula as it's written. A relative one has the largest as 100, and is null where symmetry forbids the line. Brackets give the direction of the field that is absorbed. Only the main shares of the kinetic energy are given.", "The values leave out spin–orbit coupling.", "The remaining notes are on the crystal's structure and ground state.", "In a wide-gap oxide of Ti, V, Nb, Ta, Mo or W, the gap in r²SCAN is typically 0 to 15% below the measured edge of absorption, by our tests.", "With spin–orbit coupling a gap in r²SCAN is usually too narrow, so it needn't be nearer the real one than the gap without."], "structure": {"cell": {"a": 5.779, "c": 28.181}, "sites": [["Ba", "3a", 0, 0, 0], ["Ba", "3a", 0, 0, 0.1505], ["Ba", "3a", 0, 0, 0.4218], ["Ba", "3a", 0, 0, 0.5782], ["Ta", "3a", 0, 0, 0.2883], ["Ta", "3a", 0, 0, 0.7105], ["W", "3a", 0, 0, 0.8671], ["O", "9b", 0.1634, 0.8366, 0.7418], ["O", "9b", 0.1639, 0.8361, 0.3269], ["O", "9b", 0.1654, 0.8346, 0.9137], ["O", "9b", 0.1754, 0.8246, 0.5026]], "relaxed_in": "r²SCAN", "starting_structure": "a guess, made by putting other elements into another crystal's structure, and relaxing or resizing it with learned potentials"}, "values": {"infrared_active_lines": 32, "strongest_line_cm-1": 125, "its_intensity_km_per_mol": 4377, "total_intensity_km_per_mol": 21788, "highest_polar_longitudinal_frequency_cm-1": 885, "lines": [{"frequency_cm-1": 77, "symmetry": "E (⊥ c)", "relative_intensity": 31, "raman_active": true, "kinetic_energy": "Ba 72%, O 18%"}, {"frequency_cm-1": 89, "symmetry": "E (⊥ c)", "relative_intensity": 7, "raman_active": true, "kinetic_energy": "Ba 58%, W 20%"}, {"frequency_cm-1": 90, "symmetry": "A2", "relative_intensity": null, "raman_active": false, "kinetic_energy": "O 100%"}, {"frequency_cm-1": 92, "symmetry": "A1 (∥ c)", "relative_intensity": 4, "raman_active": true, "kinetic_energy": "Ba 93%"}, {"frequency_cm-1": 104, "symmetry": "A1 (∥ c)", "relative_intensity": 7, "raman_active": true, "kinetic_energy": "Ba 85%"}, {"frequency_cm-1": 112, "symmetry": "E (⊥ c)", "relative_intensity": 0, "raman_active": true, "kinetic_energy": "Ba 86%"}, {"frequency_cm-1": 116, "symmetry": "A1 (∥ c)", "relative_intensity": 0, "raman_active": true, "kinetic_energy": "Ba 74%"}, {"frequency_cm-1": 118, "symmetry": "A1 (∥ c)", "relative_intensity": 0, "raman_active": true, "kinetic_energy": "Ba 84%, Ta 15%"}, {"frequency_cm-1": 125, "symmetry": "E (⊥ c)", "relative_intensity": 100, "raman_active": true, "kinetic_energy": "O 63%, Ba 25%"}, {"frequency_cm-1": 135, "symmetry": "E (⊥ c)", "relative_intensity": 3, "raman_active": true, "kinetic_energy": "Ba 52%, W 30%, O 15%"}, {"frequency_cm-1": 142, "symmetry": "E (⊥ c)", "relative_intensity": 7, "raman_active": true, "kinetic_energy": "O 42%, Ba 37%, Ta 20%"}, {"frequency_cm-1": 149, "symmetry": "E (⊥ c)", "relative_intensity": 0, "raman_active": true, "kinetic_energy": "O 55%, Ba 23%, Ta 20%"}, {"frequency_cm-1": 152, "symmetry": "A2", "relative_intensity": null, "raman_active": false, "kinetic_energy": "O 100%"}, {"frequency_cm-1": 157, "symmetry": "A1 (∥ c)", "relative_intensity": 0, "raman_active": true, "kinetic_energy": "Ta 43%, W 31%"}, {"frequency_cm-1": 171, "symmetry": "E (⊥ c)", "relative_intensity": 77, "raman_active": true, "kinetic_energy": "O 56%, Ta 41%"}, {"frequency_cm-1": 205, "symmetry": "A1 (∥ c)", "relative_intensity": 0, "raman_active": true, "kinetic_energy": "Ta 74%, W 18%"}, {"frequency_cm-1": 234, "symmetry": "A2", "relative_intensity": null, "raman_active": false, "kinetic_energy": "O 100%"}, {"frequency_cm-1": 237, "symmetry": "E (⊥ c)", "relative_intensity": 8, "raman_active": true, "kinetic_energy": "O 78%, Ta 20%"}, {"frequency_cm-1": 270, "symmetry": "E (⊥ c)", "relative_intensity": 0, "raman_active": true, "kinetic_energy": "O 74%, Ta 17%"}, {"frequency_cm-1": 287, "symmetry": "E (⊥ c)", "relative_intensity": 11, "raman_active": true, "kinetic_energy": "O 95%"}, {"frequency_cm-1": 289, "symmetry": "A2", "relative_intensity": null, "raman_active": false, "kinetic_energy": "O 100%"}, {"frequency_cm-1": 315, "symmetry": "A1 (∥ c)", "relative_intensity": 56, "raman_active": true, "kinetic_energy": "O 77%"}, {"frequency_cm-1": 324, "symmetry": "E (⊥ c)", "relative_intensity": 0, "raman_active": true, "kinetic_energy": "O 94%"}, {"frequency_cm-1": 390, "symmetry": "E (⊥ c)", "relative_intensity": 0, "raman_active": true, "kinetic_energy": "O 98%"}, {"frequency_cm-1": 421, "symmetry": "A1 (∥ c)", "relative_intensity": 0, "raman_active": true, "kinetic_energy": "O 99%"}, {"frequency_cm-1": 425, "symmetry": "A1 (∥ c)", "relative_intensity": 0, "raman_active": true, "kinetic_energy": "O 96%"}, {"frequency_cm-1": 426, "symmetry": "E (⊥ c)", "relative_intensity": 0, "raman_active": true, "kinetic_energy": "O 100%"}, {"frequency_cm-1": 437, "symmetry": "A1 (∥ c)", "relative_intensity": 0, "raman_active": true, "kinetic_energy": "O 92%"}, {"frequency_cm-1": 517, "symmetry": "E (⊥ c)", "relative_intensity": 30, "raman_active": true, "kinetic_energy": "O 99%", "motion": "stretches Ta–O and W–O"}, {"frequency_cm-1": 545, "symmetry": "E (⊥ c)", "relative_intensity": 25, "raman_active": true, "kinetic_energy": "O 99%", "motion": "stretches Ta–O"}, {"frequency_cm-1": 572, "symmetry": "A1 (∥ c)", "relative_intensity": 57, "raman_active": true, "kinetic_energy": "O 96%", "motion": "stretches Ta–O"}, {"frequency_cm-1": 677, "symmetry": "E (⊥ c)", "relative_intensity": 25, "raman_active": true, "kinetic_energy": "O 92%", "motion": "stretches Ta–O"}, {"frequency_cm-1": 730, "symmetry": "E (⊥ c)", "relative_intensity": 42, "raman_active": true, "kinetic_energy": "O 92%", "motion": "stretches W–O"}, {"frequency_cm-1": 780, "symmetry": "A1 (∥ c)", "relative_intensity": 0, "raman_active": true, "kinetic_energy": "O 97%", "motion": "stretches Ta–O"}, {"frequency_cm-1": 854, "symmetry": "A1 (∥ c)", "relative_intensity": 2, "raman_active": true, "kinetic_energy": "O 98%", "motion": "stretches Ta–O"}, {"frequency_cm-1": 880, "symmetry": "A1 (∥ c)", "relative_intensity": 2, "raman_active": true, "kinetic_energy": "O 98%", "motion": "stretches W–O"}]}, "ground_state": {"method": "r²SCAN", "program": "dft", "energy_above_hull_meV_per_atom": 0, "magnetic_order": "none"}, "notes_on_the_results": {"notes": ["The Born charges, as means over directions and each element's atoms, are 2.89 for Ba, 6.54 for Ta, 6.71 for W and −2.61 for O. A line's dipole needn't follow from the mean Born charges, since their principal values run from 2.04 to 3.53 for Ba, from 4.95 to 7.76 for Ta and from −5.31 to −1.53 for O."]}, "run_times": {"this_property": ["r²SCAN DFPT Γ-point phonons, permittivity and Born charges with their ground state (19 atoms, 32 k-points, further k-points of its own for the field's response): 31 s on 16 vCPUs (AMD EPYC)."]}}